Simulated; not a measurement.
{"film": "amorphous In–Ga–Zn oxide (In:Ga:Zn = 1:2:1)", "defect": "an added O₂ molecule", "series": "O₂ molecules in amorphous In–Ga–Zn oxide (In:Ga:Zn = 1:2:1), from site to site", "method": "Plane-wave PAW DFT in our DFT code, at the one k-point (¼, ¼, ¼) and at the film's own fixed lattice. r²SCAN found the structures, with the middle of a smooth cutoff at 330 eV in the searches and then at 540 eV. HSE06, DD-PBE0 and HISS are single points at those structures, at 510 eV. DD-PBE0 has 1/ε∞ = 0.287 of exact exchange, by the film's calculated ε∞, and HISS is a double range-separated hybrid. An even number of electrons was relaxed without spin, and then tested for a lower magnetic state in r²SCAN, but not in the hybrids. \"HSE06, relaxed\" is no single point, but has each structure converged again in HSE06. At each charge DFT relaxed starting structures about the site. Where a first round of those gave a form of the wanted sort, with an even number of electrons, a learned potential proposed more. The lowest form of that sort was taken, which needn't be the lowest in the cell. Where hops were searched, it then settled, step by step, into any lower minimum that it reaches with its charge kept, either over less than 0.2 eV or, if that minimum is no hop away, by a way no higher than its lowest hop. The film wasn't annealed about it. The two added O stay bonded: as a molecule at 0, a superoxide at −1 and a peroxide at −2. Unlike other even forms, the molecule was relaxed with spin, as a triplet, and has to keep at least 1.4 of its spin of 2 on its own atoms. Two separate added O may lie lower, and so may the charge −4, as two oxide ions. The first starts lay within about 3.5 Å of the chosen O, and were followed wherever they relaxed to. No dispersion correction was added, which would lower a molecule's energy in the film. Its turning and rattling are treated as harmonic vibrations, which is crude in a wide void. A hop moves the defect by over 1.5 Å, or changes which anions are bonded to each other. It keeps its charge all the way, and in r²SCAN has a barrier back of at least 0.15 eV. Ways on which the charge leaves for a band weren't aimed at, and don't count. A hop may only cross the void that it's in, and leaving that can take several times as much, so the lowest doesn't show how mobile it is. It starts beside its cell's widest void, so the barriers to leaving that are probably higher than those between narrower places. Only the triplet's moves to other voids were aimed at, and at most sites only to those in which the molecule has at least 1.6 of its spin. That shuts out narrow voids, and any where it shares its spin with the film's O. A way counts if it keeps 1.4 at every minimum, though it may have less at a saddle. Splitting, or bonding to the film's O as a singlet, may be easier. A hop's barrier is r²SCAN's highest saddle over the start, with no zero-point energy or correction for images. Where it has several, those within 0.1 eV of that one were tested too, and some lower ones, as where its prefactor is large. Its rate adds the waiting time over any of them that lengthens the wait by a quarter or more in some method. An untested one may still be the slowest. A rate is along that one way, and counts no time in any minimum but the start. A hop's end may fall further. A single hop may be undone, so these aren't the activation energies of diffusion. Climbing-image nudged elastic bands (NEBs) ran towards the likeliest neighbouring minima. A saddle was sought at each hump, and any that converged was relaxed down both sides, until saddles, or NEBs with no hump, joined the two ends, or a few rounds had run. The lowest hops found are given, with each sort of end in turn. Rates are from harmonic transition-state theory with quantum modes and no thermal expansion, times Skodje and Truhlar's tunnelling factor for a parabolic barrier. A prefactor is one saddle's rate divided by exp(−barrier/kT), so it includes the zero-point energy, which the barrier leaves out. Every method's rate has r²SCAN's prefactor, in which any other mode within 15 cm⁻¹ of zero counts as 15. The modes are the whole cell's, at the lower cutoff. Structures and charges are r²SCAN's. A way that was still unjoined after a few rounds of NEBs was dropped, unless those put it under every joined hop, in which case more were run. In, Ga and Zn count as bonded to O, F or N within 2.65, 2.35 and 2.5 Å, and to Cl within 0.35 more. Two anions are bonded within 2.1 Å, or 2.3 with Cl. A metal's count of O leaves out an added O₂. Its bond to O is broken or made if it passes that length by 0.15 Å on both sides.", "film's_making": "The film is modelled by 8 cubic, periodic and stoichiometric cells of 171 atoms, with no surface and no hydrogen of their own. A learned potential cooled each from a melt, at 10 K/ps from 1,900 to 700 K, at no pressure. r²SCAN relaxed the cells to zero pressure, though a cube keeps a shear stress of about 1 GPa, and aged them: it put a vacancy (neutral, and +2) or a proton at each O, or a hydride beside each metal atom, relaxed, undid that and relaxed again, and kept any form that was over 0.04 eV lower with no O–O or metal–metal bond. A wider search can still find lower ones. A sputtered or ALD film isn't made so, and its structure may differ.", "known_errors": "At 14 sites of seven such defects in two compositions, r²SCAN's search was repeated with about twice the starts and paths. Two, of F and Cl in an O's place, found lower starts and hadn't ended. Of the others' 14 lowest barriers, eight stayed within 0.05 eV, and six fell, by 3 to 23%, so a lower hop is often missed. Converged again in cells four times as large, in r²SCAN at the lower cutoff, 13 barriers moved by 0.06 eV (root mean square; 4% of their mean), and one of them by about 20%. Another, which moves 26 atoms, didn't converge there. At the same structures, 94 r²SCAN barriers, none of them O₂'s, differed in VASP by 0.05 eV (root mean square; 4% of their mean), and the oxide ion's by 9%. Against the RPA at the same structures, 131 barriers of F, Cl, N₂ and the oxide ion differed by 8% in r²SCAN, 4% in HSE06, 5% in DD-PBE0 and 14% in HISS (root mean squares, over their mean of 1.3 eV). These defects' prefactors weren't tested, and nor was the harmonic approximation.", "lab_check": "We know of no measured barrier or rate that is surely this defect's, so these values are unchecked.", "cell": {"atoms": "In18 Ga36 Zn18 O99", "side_Å": 13.02, "film's_density_g/cm³": 5.66}, "site": "cell 6, site 122, an O that was chosen beside its cell's widest void", "charges": [{"charge": "0", "start": {"it_is": "a triplet O₂ molecule", "bonds": ["O–O at 1.206 Å"], "its_anions": [{"atom": "O", "its_metals_(and_how_many_O_each_has)": "none", "Bader_charge_e": -0.1, "spin": 0.86}, {"atom": "O", "its_metals_(and_how_many_O_each_has)": "none", "Bader_charge_e": 0.03, "spin": 1.01}]}, "other_charges'_lowest_forms,_with_electrons_at_the_conduction_edge": {"−1": {"away_Å": 6.1, "over_this_start,_with_that_move_but_no_barrier_eV": {"r²SCAN": -0.52, "HSE06": -0.71, "DD-PBE0": -1.16, "HISS": -1.15, "HSE06, relaxed": -0.75}}, "−2": {"away_Å": 1.4, "over_this_start,_with_that_move_but_no_barrier_eV": {"r²SCAN": -0.52, "HSE06": -0.95, "DD-PBE0": -1.85, "HISS": -1.84, "HSE06, relaxed": -1.04}}}, "search": "12 relaxations at neighbouring places, 7 NEBs and 6 saddles, some of which may be the same", "hops": [{"hop": "O₂ moves to another place", "its_move_Å": 5.19, "saddles_on_the_way": 1, "film's_change": {"furthest_move": "O by 5.34 Å", "move_over_0.5_Å": "2 O"}, "saddle": {"its_unstable_mode_moves_most": "O", "bonds": ["O–O at 1.217 Å"], "its_anions": [{"atom": "O", "its_metals_(and_how_many_O_each_has)": "Zn at 2.44 Å (4 O)", "Bader_charge_e": -0.1, "spin": 0.86}, {"atom": "O", "its_metals_(and_how_many_O_each_has)": "none", "Bader_charge_e": -0.02, "spin": 0.97}], "moving_O's_metals": "Zn at 2.44 Å (4 O)", "atoms_within_3.5_Å_of_the_moving_O_xyz": "O 0.00 0.00 0.00; O -0.92 -0.70 0.38; Zn 0.84 -1.82 -1.40; O -0.67 -1.04 -2.29; O -0.63 0.37 2.60; Ga 1.09 0.75 2.42; Ga -1.85 1.32 1.68; O 2.47 -1.01 -0.93; O 1.64 2.05 1.26; O -3.02 1.10 0.25; O -0.53 -3.14 -0.49; O 2.48 -0.47 2.10", "imaginary_wavenumber_cm⁻¹": 77}, "end": {"it_is": "a triplet O₂ molecule", "bonds": ["O–O at 1.211 Å"], "its_anions": [{"atom": "O", "its_metals_(and_how_many_O_each_has)": "none", "Bader_charge_e": 0.0, "spin": 0.97}, {"atom": "O", "its_metals_(and_how_many_O_each_has)": "none", "Bader_charge_e": -0.12, "spin": 0.86}]}, "end_over_the_start_eV": {"r²SCAN": 0.23, "HSE06": 0.29, "DD-PBE0": 0.29, "HISS": 0.3, "HSE06, relaxed": 0.28}, "barrier_eV": {"r²SCAN": 2.51, "HSE06": 2.71, "DD-PBE0": 2.74, "HISS": 2.95, "HSE06, relaxed": 2.69}, "barrier's_range_across_methods": {"eV": 0.44, "percent_of_their_mean": 16}, "zero-point_change_eV": -0.05, "rates": {"100 °C": {"prefactor_THz": 34.0, "log10_of_the_rate_per_second": {"r²SCAN": -20.4, "HSE06": -23.0, "DD-PBE0": -23.5, "HISS": -26.3, "HSE06, relaxed": -22.8}, "range_in_decades": 5.9}, "250 °C": {"prefactor_THz": 28.0, "log10_of_the_rate_per_second": {"r²SCAN": -10.8, "HSE06": -12.6, "DD-PBE0": -13.0, "HISS": -15.0, "HSE06, relaxed": -12.5}, "range_in_decades": 4.2}, "400 °C": {"prefactor_THz": 25.0, "log10_of_the_rate_per_second": {"r²SCAN": -5.4, "HSE06": -6.9, "DD-PBE0": -7.1, "HISS": -8.7, "HSE06, relaxed": -6.8}, "range_in_decades": 3.3}}}], "barriers_of_the_other_hops_that_were_found,_in_r²SCAN_at_the_lower_cutoff_eV": [3.44], "notes": ["In r²SCAN, HSE06, DD-PBE0, HISS and relaxed HSE06, another charge's lowest form lies under the top of every hop that was found, so it may sooner change its charge in a film that has free electrons. Doing so in place may take more."]}], "note_on_the_runs": "A run of rough relaxations has up to four, with the time of all and the steps of the longest.", "run_times": ["rough r²SCAN relaxations of a search, in our DFT code, 3 runs (173 atoms): 2,010 to 2,835 s each on 8 vCPUs (AMD EPYC, Intel Xeon).", "rough r²SCAN bands, with their saddles and descents, in our DFT code, 7 runs (173 atoms): 528 to 8,796 s each on 8 vCPUs (Intel Xeon).", "r²SCAN saddle search and single point, in our DFT code (173 atoms): 712 s on 16 vCPUs (AMD EPYC).", "single points in HSE06, DD-PBE0, HISS, with the search for lower states, in our DFT code, 2 runs (173 atoms): 229 to 283 s each on one H100.", "HSE06 saddle search and single point, in our DFT code (173 atoms): 101 s on one H100.", "r²SCAN relaxation and single point, in our DFT code (173 atoms): 583 s on 16 vCPUs (AMD EPYC).", "HSE06 relaxation and single point, in our DFT code (173 atoms): 96 s on one H100.", "the whole cell's rough r²SCAN force constants, by finite differences, in our DFT code, 2 runs (173 atoms): 322 to 338 s each on one H100."]}